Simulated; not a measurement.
{"series": "Wet etching by HF with HCl, with 3 further water molecules: Si–OSiH₃, with OH or NH₂ on the centre", "what_changes": "the number of NH₂ groups on the centre", "about": "These values are gathered from the members' own records, and the series may have further members that aren't given here. A pair of members is compared in the methods that have both. The methods disagree on it if two put it in opposite orders, each by more than any stated margin, and it's otherwise too close to tell if one is within that margin. Signs are counted likewise. A percentage is null where the mean size is within the margin. Agreement between methods doesn't show that they're right.", "quantities": [{"quantity": "the free-energy barrier at 25 °C, in kJ/mol, as the largest rise from the separate reactants, their complex or an intermediate", "methods_and_checks": ["Each cluster is a free molecule, whose name gives the bond that breaks after a dash, or as atoms 1 and 2 of its SMILES, and one step's rate isn't a film's etch rate. The functionals' values are def2-TZVPD single points by PySCF 2.15.1, in SMD water unless another continuum is named, on B3LYP-D4's structures, which a learned potential proposed, and with B3LYP-D4's vibrations. Any CCSD(T) is Psi4 1.11's DLPNO, with MP2's correction to the basis limit and ωB97M-V's solvation. The separate reactants are the cluster alone, and the etchant with its waters, each at 1 mol/L but for water, which is pure. Every method's barrier is along the path whose top is the lowest found by ωB97M-V, though it may start from a minimum beside that path, and every method's highest free energy is on that same path, which needn't be the lowest by the other methods. These calculations missed their check against measurements. ωB97M-V's barriers are 13 kJ/mol (17%) off on average for molecules in water, and order 49 of 53 clearly different pairs rightly, but its differences are about as far off as the measured ones are large. Against films' etch rates it's 27 kJ/mol (30%) off for Si, Ge and their compounds, and 44 (54%) too low for metals' oxides. It orders only 24 of 35 clear pairs of films rightly, and wrongly makes nitride faster than silica in dilute HF, and Ge slower than Si in H₂O₂.", "The etchant's parts start together, and the cost of bringing them together from a dilute bath is left out."]}, {"quantity": "the path's highest free energy above the separate reactants at 25 °C, in kJ/mol", "methods_and_checks": ["Each cluster is a free molecule, whose name gives the bond that breaks after a dash, or as atoms 1 and 2 of its SMILES, and one step's rate isn't a film's etch rate. The functionals' values are def2-TZVPD single points by PySCF 2.15.1, in SMD water unless another continuum is named, on B3LYP-D4's structures, which a learned potential proposed, and with B3LYP-D4's vibrations. Any CCSD(T) is Psi4 1.11's DLPNO, with MP2's correction to the basis limit and ωB97M-V's solvation. The separate reactants are the cluster alone, and the etchant with its waters, each at 1 mol/L but for water, which is pure. Every method's barrier is along the path whose top is the lowest found by ωB97M-V, though it may start from a minimum beside that path, and every method's highest free energy is on that same path, which needn't be the lowest by the other methods. These calculations missed their check against measurements. ωB97M-V's barriers are 13 kJ/mol (17%) off on average for molecules in water, and order 49 of 53 clearly different pairs rightly, but its differences are about as far off as the measured ones are large. Against films' etch rates it's 27 kJ/mol (30%) off for Si, Ge and their compounds, and 44 (54%) too low for metals' oxides. It orders only 24 of 35 clear pairs of films rightly, and wrongly makes nitride faster than silica in dilute HF, and Ge slower than Si in H₂O₂.", "The etchant's parts start together, and the cost of bringing them together from a dilute bath is left out."], "members": [{"member": "Si(OH)₃–OSiH₃", "ωB97M-V": 57.0, "PBE0-D3(BJ)": 60.2, "r²SCAN-D4": 54.0, "LC-ωPBE-D3(BJ)": 61.8, "CCSD(T)": 61.8, "ωB97M-V in C-PCM": 63.8}, {"member": "Si(NH₂)(OH)₂–OSiH₃", "ωB97M-V": -15.4, "PBE0-D3(BJ)": -4.8, "r²SCAN-D4": -10.5, "LC-ωPBE-D3(BJ)": -5.2, "ωB97M-V in C-PCM": -17.4}, {"member": "Si(NH₂)₂(OH)–OSiH₃", "ωB97M-V": -12.6, "PBE0-D3(BJ)": -5.2, "r²SCAN-D4": -11.5, "LC-ωPBE-D3(BJ)": -7.9, "ωB97M-V in C-PCM": -17.8}, {"member": "Si(NH₂)₃–OSiH₃", "ωB97M-V": -19.1, "PBE0-D3(BJ)": -13.5, "r²SCAN-D4": -12.2, "LC-ωPBE-D3(BJ)": -21.2, "ωB97M-V in C-PCM": -13.4}], "agreement": {"margin": 4.0, "all methods": {"on_each_member's_sign": {"agree": 4, "disagree": 0}, "on_each_pair's_order": {"agree": 3, "disagree": 1, "too_close_to_tell": 2}}, "PBE0-D3(BJ) against ωB97M-V": {"on_each_member's_sign": {"agree": 4, "disagree": 0}, "on_each_pair's_order": {"agree": 4, "disagree": 0, "too_close_to_tell": 2}, "mean_difference": 6.7, "mean_absolute_difference_as_percent_of_the_mean_size": 25.7, "mean_absolute_difference_in_changes_between_members_as_percent_of_their_mean_size": 10.4}, "r²SCAN-D4 against ωB97M-V": {"on_each_member's_sign": {"agree": 4, "disagree": 0}, "on_each_pair's_order": {"agree": 3, "disagree": 0, "too_close_to_tell": 3}, "mean_difference": 2.48, "mean_absolute_difference_as_percent_of_the_mean_size": 15.3, "mean_absolute_difference_in_changes_between_members_as_percent_of_their_mean_size": 14.5}, "LC-ωPBE-D3(BJ) against ωB97M-V": {"on_each_member's_sign": {"agree": 4, "disagree": 0}, "on_each_pair's_order": {"agree": 4, "disagree": 0, "too_close_to_tell": 2}, "mean_difference": 4.4, "mean_absolute_difference_as_percent_of_the_mean_size": 20.9, "mean_absolute_difference_in_changes_between_members_as_percent_of_their_mean_size": 16.0}, "ωB97M-V in C-PCM against ωB97M-V": {"on_each_member's_sign": {"agree": 4, "disagree": 0}, "on_each_pair's_order": {"agree": 3, "disagree": 1, "too_close_to_tell": 2}, "mean_difference": 1.32, "mean_absolute_difference_as_percent_of_the_mean_size": 18.9, "mean_absolute_difference_in_changes_between_members_as_percent_of_their_mean_size": 18.9}}}]}